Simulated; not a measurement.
{"material": "P4₁2₁2 Ti₅Si₄(100) on C2/c Y₂SiO₅(10-1)", "family": "metals on semiconductors and insulators", "design": {"substrate": "Y2SiO5", "film": "Ti5Si4", "fit": 1}, "method": "One abrupt interface between two stoichiometric slabs in vacuum, at 0 K, with the film strained to the substrate. Indices are on the axes of each space group's standard setting. Each crystal was relaxed beforehand in r²SCAN+rVV10 in VASP. The learned potential PET-MAD ranked its faces and endings, and with D3 chose the arrangement, and but for magnetic metals and some other magnets set the film's thinning and inner displacements and each slab's far face, which DFT holds as they are. r²SCAN+rVV10 in our DFT code (PAW, 480 eV, dipole correction) relaxed up to 6 Å on each side of the interface, and the same atoms of each slab alone, for up to three pairs of endings. The values are those of the pair with the highest work of separation less the cost of its two cuts, which is the potential's less what the bare slabs gain in DFT. Band edges are those of the unstrained bulk crystals in HSE06, plus any spin–orbit shift from r²SCAN in VASP, lined up by the atoms' potentials in each slab's middle, and followed to the interface along any field there.", "check_against_measurements": {"summary": "The barriers were compared with published measurements on 249 pairs, whatever face was measured and with a pair's two barriers related by its measured gap, and were 0.45 eV off for electrons and 0.53 for holes (root mean square), with the largest misses on wide gaps. Their differences between two substrates under one metal beat predicting none, though for electrons only narrowly without the gaps of over 5 eV, but those between two metals on one substrate didn't: they were 0.44 eV off against 0.38, though 70% of those measured at 0.2 eV or more had the right sign. The works were compared with those of 62 pairs, mostly from liquid drops on ceramics or glass and then raised by 28% (the median by which the solid metals' calculated surface energies exceed their liquids' measured surface tensions), and were 0.76 J/m² too high on average, most of all on nitrides, SiC and diamond, and their differences were worse than predicting none (1.04 against 0.54 J/m²). The dipole is unchecked. Where two metals' barriers were calculated to differ by 0.65 eV or more, the measured difference was typically a third of that, so a ranking of metals is the calculation's, and may not hold in real contacts. The 25 electron barriers that were calculated at 0.6 eV or less, with 1.5 eV or more for holes, were 0.5 eV too low on average. About a fifth of the library was added after this comparison: most of its magnets, ordered alloys and semimetals, every crystal of over 24 atoms, and those with Pr, Nd or a noble gas. Eleven electron barriers with those metals, seven of them Cr's, were then 0.77 eV off, or 0.43 without Cr on BN, which was 2.2 eV too low. Three more were stopped unfinished.", "properties": {"electron barrier": {"bar": "missed, with an error in a change of substrate of 0.63 eV, against a bar of 0.40 and 1.31 for predicting no change", "least_change_taken_as_resolved": "0.65 eV"}, "hole barrier": {"bar": "missed, with an error in a change of substrate of 0.80 eV, against a bar of 0.40 and 1.71 for predicting no change", "least_change_taken_as_resolved": "0.8 eV"}}, "failed": {"a barrier's change between two metals on one substrate": "an error of 0.44 eV, against a bar of 0.40 and 0.38 for predicting no change", "work of separation": "an error in a change of 1.04 J/m², against a bar of 0.45 and 0.54 for predicting no change"}}, "known_limit": "Against measurements of liquid metals on crystals with a gap, this method's works of separation did worse than predicting no change. They are those of ideal, clean faces, and can be many times the measured ones, above all on diamond, SiC and nitrides. Our DFT code often warns that a k-mesh, which is shifted off Γ, lacks the crystal's symmetry. For 107 bulk crystals with that warning, the HSE06 gaps were within 0.1 eV of VASP's. Its effect on the slabs is untested.", "warnings": ["Only those faces of Y₂SiO₅ that have small cells were tried, so it may have one of lower energy.", "Only those faces of Ti₅Si₄ that have small cells were tried, so it may have one of lower energy.", "Nothing tests how far the two crystals would react in time, or whether this interface could be grown. Other faces, endings or oxygen contents can give very different values."], "substrate": {"formula": "Y2SiO5", "space_group": "C2/c", "lattice_lengths_A": [14.412, 6.704, 10.377], "face": "(10-1)", "cells_in_the_ending": 1, "outer_planes_before_relaxing": "O₂, Y₂O₂ at 0.4 Å, Si₂O₂ at 1.2 Å, Y₂O₂ at 1.8 Å", "on_the_relaxed_bare_face": "each element's outermost atom lies at a depth of 0.0 Å for O, 0.6 Å for Y and 1.1 Å for Si", "hse06_gap_eV": 6.56, "r2scan_rvv10_gap_without_spin_orbit_coupling_eV": 5.42, "spin_orbit_coupling_included": true, "bare_ionisation_energy_eV": 7.17, "bare_electron_affinity_eV": 0.61}, "film": {"formula": "Ti5Si4", "space_group": "P4_12_12", "lattice_lengths_A": [6.679, 6.679, 12.144], "face": "(100)", "cells_in_the_ending": 1, "outer_planes_before_relaxing": "Ti₂Si, Ti₂Si at 0.4 Å, Ti₃Si at 1.3 Å, Si₂ at 1.7 Å", "on_the_relaxed_bare_face": "each element's outermost atom lies at a depth of 0.0 Å for Si and 0.3 Å for Ti", "note": "The lattice lengths are the unstrained crystal's, and the bare levels the strained film's.", "bare_work_function_eV": 3.88}, "fit": "1 cell of Ti₅Si₄(100) on 1 of Y₂SiO₅(10-1), with [010] along [010], in 83.7 Å² and 200 atoms; the film is strained by +2.8% and +0.4% in the plane and −0.7% along its normal", "values": {"electron_barrier_eV": 2.06, "hole_barrier_eV": 4.5, "work_of_separation_J_per_m2": 1.89, "shortest_distance_across_A": 1.98, "interface_dipole_eV": 1.2}, "standard_errors": {"work_of_separation_J_per_m2": 0.09, "electron_barrier_eV": 0.13, "hole_barrier_eV": 0.13, "interface_dipole_eV": 0.38, "shortest_distance_across_A": 0.03}, "definitions": {"electron_barrier_eV": "The substrate's conduction edge less the Fermi level.", "hole_barrier_eV": "The Fermi level less the substrate's valence edge.", "work_of_separation_J_per_m2": "The energy to part the interface into two relaxed slabs, with the film still strained.", "shortest_distance_across_A": "The shortest distance between an atom of the substrate and one of the film.", "interface_dipole_eV": "How far joining raises the film's levels against the substrate's, from where a common vacuum level puts them.", "standard_errors": "Rough allowances for tied endings, a field in a slab, charge in r²SCAN's bands or a semimetal's gap on the k-mesh. They aren't statistical, and leave out the method's own error."}, "search": ["the learned potential PET-MAD, with D3's dispersion, relaxed 96 placings of 6 pairs of endings, and has a work of separation of 2.14 J/m² for this one", "Y₂SiO₅ ends, before relaxing and in one cell of its face, in O₂, Y₂O₂ at 0.4 Å, Si₂O₂ at 1.2 Å, Y₂O₂ at 1.8 Å", "Ti₅Si₄ ends, before relaxing and in one cell of its face, in Ti₂Si, Ti₂Si at 0.4 Å, Ti₃Si at 1.3 Å, Si₂ at 1.7 Å", "Ti₅Si₄ is chiral, and the search may have laid it in either hand"], "other_endings": ["in the same DFT with Y₂SiO₅ ending in O₄, Y₂ at 0.4 Å, Si₂O₂ at 1.0 Å, Y₂O₂ at 1.7 Å, which ranks 0.05 J/m² behind: electron barrier 1.80 eV, hole barrier 4.76 eV, dipole +0.45 eV and work of separation 1.71 J/m², with a bare ionisation energy of 8.18 eV for Y₂SiO₅ and Ti–O nearest across (its joined cell's furthest atom, of Y, moved 0.80 Å)", "in the same DFT with Ti₅Si₄ ending in Ti₃Si, Si₂ at 0.4 Å, TiSi₂ at 1.1 Å, Ti₂Si at 1.4 Å, which ranks 0.07 J/m² behind: electron barrier 2.06 eV, hole barrier 4.50 eV, dipole +1.12 eV and work of separation 1.82 J/m², with a bare work function of 3.80 eV for Ti₅Si₄ and Ti–O nearest across (its joined cell's furthest atom, of O, moved 0.89 Å)", "another pair of endings ties with the first, in this ranking or in the potential's alone, so its values could have come first"], "bonding": "shortest distance across 1.98 Å (Ti–O, the film's atom first); contacts within 1.17 times their covalent radii and 0.7 Å of both atoms' shortest: Ti–O 9.6 per nm² at 1.98–2.38 Å, Ti–Si 2.4 per nm² at 2.69–2.70 Å, Si–Y 7.2 per nm² at 2.88–3.47 Å, Ti–Y 2.4 per nm² at 3.47–3.82 Å", "structure": {"cell_A": [[6.704, 0.0, 0.0], [0.0, 12.488, 0.0], [0.0, 0.0, 48.0]], "symbols": "O O O O Y Y Si Si O O Y Y O O O O O O O O Y Y O O Si Si Y Y O O O O O O O O Y Y Si Si O O Y Y O O O O O O O O Y Y O O Si Si Y Y O O O O O O O O Y Y Si Si O O Y Y O O O O O O O O Y Y O O Si Si Y Y O O O O O O O O Y Y Si Si O O Y Y O O O O O O O O Y Y O O Si Si Y Y O O O O Si Ti Ti Ti Si Si Si Si Ti Ti Ti Si Si Ti Ti Ti Ti Si Si Ti Ti Ti Si Si Si Si Ti Ti Ti Si Si Ti Ti Ti Ti Si Si Ti Ti Ti Si Si Si Si Ti Ti Ti Si Si Ti Ti Ti Ti Si Si Ti Ti Ti Si Si Si Si Ti Ti Ti Si Si Ti Ti Ti Ti Si", "substrate_atoms": 128, "positions_from_the_learned_potential_A": [[6.11, 12.44, 7.45], [3.95, 6.2, 7.45], [1.37, 5.32, 7.89], [1.98, 11.56, 7.88], [4.15, 11.78, 8.03], [5.9, 5.54, 8.03], [2.78, 5.9, 8.51], [0.57, 12.14, 8.52], [6.0, 3.56, 8.64], [4.06, 9.8, 8.64], [1.89, 9.42, 9.15], [1.46, 3.18, 9.15], [3.22, 4.62, 9.45], [0.14, 10.86, 9.46], [2.46, 7.21, 9.46], [0.9, 0.96, 9.45], [4.38, 12.09, 10.17], [5.68, 5.85, 10.17], [3.31, 2.07, 10.29], [0.04, 8.31, 10.29], [5.1, 9.9, 10.57], [4.96, 3.65, 10.57], [0.61, 3.32, 11.08], [2.74, 9.56, 11.08], [3.93, 0.82, 11.12], [6.12, 7.07, 11.12], [2.55, 7.39, 11.75], [0.8, 1.15, 11.74], [5.23, 1.47, 11.88], [4.82, 7.71, 11.88], [0.48, 6.57, 12.24], [2.87, 0.33, 12.24], [2.92, 5.27, 12.48], [0.43, 11.52, 12.48], [4.77, 10.41, 12.88], [5.29, 4.16, 12.88], [0.85, 4.43, 12.96], [2.5, 10.67, 12.96], [6.09, 11.03, 13.63], [3.96, 4.79, 13.63], [2.7, 8.52, 13.7], [0.65, 2.27, 13.7], [5.06, 1.94, 14.18], [4.99, 8.19, 14.18], [0.01, 9.72, 14.37], [3.34, 3.47, 14.37], [5.72, 12.25, 14.62], [4.33, 6.0, 14.62], [0.98, 4.72, 15.21], [2.37, 10.96, 15.21], [6.7, 7.25, 15.46], [3.36, 1.0, 15.46], [1.64, 2.53, 15.65], [1.71, 8.78, 15.65], [4.0, 8.45, 16.13], [6.06, 2.2, 16.13], [0.61, 5.93, 16.2], [2.74, 12.18, 16.2], [5.86, 0.05, 16.87], [4.2, 6.29, 16.87], [1.94, 6.56, 16.94], [1.41, 0.31, 16.94], [3.79, 11.69, 17.35], [6.27, 5.44, 17.35], [6.27, 10.4, 17.55], [3.79, 4.16, 17.55], [1.41, 3.05, 17.95], [1.94, 9.29, 17.95], [4.2, 9.55, 18.02], [5.86, 3.31, 18.02], [2.74, 3.67, 18.69], [0.61, 9.91, 18.69], [6.06, 1.16, 18.76], [4.0, 7.4, 18.76], [1.71, 7.07, 19.24], [1.64, 0.82, 19.24], [3.36, 2.36, 19.44], [6.7, 8.6, 19.44], [2.37, 4.89, 19.69], [0.98, 11.13, 19.69], [4.33, 9.84, 20.27], [5.72, 3.6, 20.27], [3.34, 12.37, 20.52], [0.01, 6.13, 20.52], [4.99, 7.66, 20.72], [5.06, 1.41, 20.72], [0.65, 1.08, 21.2], [2.7, 7.33, 21.2], [3.96, 11.06, 21.27], [6.09, 4.81, 21.27], [2.56, 5.17, 21.95], [0.82, 11.41, 21.93], [5.25, 11.69, 22.08], [4.81, 5.43, 22.09], [0.51, 4.29, 22.32], [2.86, 10.54, 22.34], [2.9, 2.94, 22.63], [0.45, 9.26, 22.69], [4.81, 8.13, 23.06], [5.25, 1.89, 23.07], [0.82, 2.22, 23.01], [2.53, 8.45, 23.02], [6.04, 8.9, 23.79], [4.0, 2.64, 23.78], [2.68, 6.36, 23.88], [0.66, 0.08, 23.88], [5.14, 12.37, 24.43], [4.85, 6.11, 24.58], [6.57, 7.85, 24.93], [3.53, 1.61, 24.98], [5.61, 10.19, 24.65], [4.34, 3.98, 24.59], [0.86, 2.44, 25.27], [2.78, 8.67, 25.28], [0.22, 5.1, 25.13], [3.27, 11.41, 25.09], [1.62, 0.34, 25.84], [1.62, 6.68, 25.84], [3.57, 5.76, 26.56], [6.01, 12.25, 26.63], [0.42, 3.77, 26.03], [2.98, 10.1, 25.97], [6.19, 9.84, 26.79], [3.71, 3.41, 26.7], [1.55, 4.15, 27.18], [1.54, 10.62, 26.59], [3.92, 10.06, 27.33], [5.82, 3.63, 26.96], [2.28, 8.64, 40.53], [1.25, 1.83, 40.55], [4.25, 3.03, 40.11], [6.63, 9.61, 40.36], [3.96, 10.27, 40.24], [1.81, 4.25, 40.13], [5.55, 5.52, 39.61], [0.92, 11.91, 39.65], [3.32, 0.29, 39.43], [1.07, 6.91, 39.1], [4.44, 7.9, 39.33], [5.89, 1.22, 39.24], [2.36, 2.54, 38.48], [5.45, 11.18, 38.38], [2.07, 10.0, 38.18], [0.01, 3.72, 38.15], [3.43, 4.94, 38.27], [6.38, 8.79, 37.97], [3.07, 7.41, 37.33], [4.41, 1.74, 37.29], [1.11, 0.6, 37.21], [5.59, 6.45, 37.11], [1.41, 5.67, 36.88], [3.51, 11.78, 36.92], [0.1, 10.53, 36.32], [4.71, 4.13, 36.26], [2.22, 3.33, 36.05], [4.45, 9.17, 35.97], [1.04, 8.06, 35.94], [6.39, 2.38, 35.87], [3.08, 1.01, 35.25], [0.06, 4.85, 34.98], [3.39, 6.05, 34.96], [5.45, 12.29, 34.95], [2.08, 11.1, 34.94], [5.77, 7.25, 34.65], [2.45, 8.65, 34.0], [1.1, 1.81, 33.96], [4.41, 2.92, 33.93], [6.63, 9.58, 33.82], [4.12, 10.37, 33.63], [2.03, 4.27, 33.6], [5.38, 5.52, 33.01], [0.77, 11.91, 32.99], [3.27, 0.22, 32.78], [1.05, 6.86, 32.68], [4.48, 8.0, 32.64], [5.79, 1.16, 32.57], [2.4, 2.56, 31.92], [5.46, 11.16, 31.69], [2.14, 9.99, 31.66], [0.03, 3.74, 31.63], [3.4, 4.96, 31.65], [6.46, 8.78, 31.32], [3.05, 7.43, 30.74], [4.34, 1.74, 30.61], [1.12, 0.55, 30.65], [5.59, 6.45, 30.57], [1.38, 5.68, 30.31], [3.51, 11.78, 30.34], [0.13, 10.56, 29.67], [4.64, 4.11, 29.68], [2.1, 3.34, 29.41], [4.47, 9.21, 29.49], [1.11, 8.06, 29.3], [6.47, 2.32, 29.37], [2.89, 0.92, 28.57], [6.67, 4.9, 28.43], [3.51, 6.11, 28.51], [5.47, 12.43, 28.5], [2.27, 10.82, 28.49], [5.75, 7.27, 28.12]], "relaxed_positions_A": [[6.11, 12.44, 7.45], [3.95, 6.2, 7.45], [1.37, 5.32, 7.89], [1.98, 11.56, 7.88], [4.15, 11.78, 8.03], [5.9, 5.54, 8.03], [2.78, 5.9, 8.51], [0.57, 12.14, 8.52], [6.0, 3.56, 8.64], [4.06, 9.8, 8.64], [1.89, 9.42, 9.15], [1.46, 3.18, 9.15], [3.22, 4.62, 9.45], [0.14, 10.86, 9.46], [2.46, 7.21, 9.46], [0.9, 0.96, 9.45], [4.38, 12.09, 10.17], [5.68, 5.85, 10.17], [3.31, 2.07, 10.29], [0.04, 8.31, 10.29], [5.1, 9.9, 10.57], [4.96, 3.65, 10.57], [0.61, 3.32, 11.08], [2.74, 9.56, 11.08], [3.93, 0.82, 11.12], [6.12, 7.07, 11.12], [2.55, 7.39, 11.75], [0.8, 1.15, 11.74], [5.23, 1.47, 11.88], [4.82, 7.71, 11.88], [0.48, 6.57, 12.24], [2.87, 0.33, 12.24], [2.92, 5.27, 12.48], [0.43, 11.52, 12.48], [4.77, 10.41, 12.88], [5.29, 4.16, 12.88], [0.85, 4.43, 12.96], [2.5, 10.67, 12.96], [6.09, 11.03, 13.63], [3.96, 4.79, 13.63], [2.7, 8.52, 13.7], [0.65, 2.27, 13.7], [5.06, 1.94, 14.18], [4.99, 8.19, 14.18], [0.01, 9.72, 14.37], [3.34, 3.47, 14.37], [5.72, 12.25, 14.62], [4.33, 6.0, 14.62], [0.98, 4.72, 15.21], [2.37, 10.96, 15.21], [6.7, 7.25, 15.46], [3.36, 1.0, 15.46], [1.64, 2.53, 15.65], [1.71, 8.78, 15.65], [4.0, 8.45, 16.13], [6.06, 2.2, 16.13], [0.61, 5.93, 16.2], [2.74, 12.18, 16.2], [5.86, 0.05, 16.87], [4.2, 6.29, 16.87], [1.94, 6.56, 16.94], [1.41, 0.31, 16.94], [3.79, 11.69, 17.35], [6.27, 5.44, 17.35], [6.27, 10.4, 17.55], [3.79, 4.16, 17.55], [1.41, 3.05, 17.95], [1.94, 9.29, 17.95], [4.2, 9.55, 18.02], [5.86, 3.31, 18.02], [2.74, 3.67, 18.69], [0.61, 9.91, 18.69], [6.06, 1.16, 18.76], [4.0, 7.4, 18.76], [1.71, 7.07, 19.24], [1.64, 0.82, 19.24], [3.36, 2.36, 19.44], [6.7, 8.6, 19.44], [2.37, 4.89, 19.69], [0.98, 11.13, 19.69], [4.33, 9.84, 20.27], [5.72, 3.6, 20.27], [3.34, 12.37, 20.52], [0.01, 6.13, 20.52], [4.99, 7.66, 20.72], [5.06, 1.41, 20.72], [0.65, 1.08, 21.2], [2.7, 7.33, 21.2], [3.96, 11.06, 21.27], [6.09, 4.81, 21.27], [2.57, 5.17, 21.98], [0.82, 11.42, 21.95], [5.26, 11.7, 22.06], [4.81, 5.44, 22.06], [0.52, 4.28, 22.31], [2.85, 10.53, 22.32], [2.93, 2.92, 22.59], [0.41, 9.28, 22.58], [4.76, 8.17, 23.01], [5.29, 1.9, 23.05], [0.85, 2.22, 23.02], [2.49, 8.45, 23.03], [6.03, 8.89, 23.73], [4.02, 2.63, 23.75], [2.7, 6.34, 23.87], [0.68, 0.08, 23.87], [5.16, 12.34, 24.46], [4.85, 6.11, 24.65], [6.65, 7.75, 24.71], [3.53, 1.58, 24.92], [5.66, 10.15, 24.65], [4.34, 3.97, 24.57], [0.9, 2.43, 25.28], [2.8, 8.65, 25.27], [0.25, 5.07, 25.14], [3.28, 11.37, 25.08], [1.62, 0.32, 25.86], [1.62, 6.68, 25.83], [3.52, 5.71, 26.55], [6.01, 12.29, 26.61], [0.42, 3.74, 26.05], [2.98, 10.07, 25.98], [6.15, 9.89, 26.85], [3.68, 3.39, 26.7], [1.52, 4.09, 27.25], [1.52, 10.59, 26.58], [3.89, 10.04, 27.35], [5.79, 3.62, 26.92], [2.24, 8.67, 40.56], [1.2, 1.86, 40.58], [4.2, 3.06, 40.14], [6.59, 9.64, 40.39], [3.91, 10.3, 40.27], [1.77, 4.28, 40.16], [5.5, 5.55, 39.64], [0.88, 11.94, 39.68], [3.28, 0.32, 39.46], [1.03, 6.94, 39.13], [4.4, 7.93, 39.36], [5.85, 1.25, 39.27], [2.32, 2.57, 38.51], [5.41, 11.21, 38.41], [2.02, 10.03, 38.21], [-0.03, 3.75, 38.18], [3.39, 4.97, 38.3], [6.34, 8.82, 38.0], [3.03, 7.44, 37.36], [4.37, 1.78, 37.32], [1.06, 0.63, 37.24], [5.54, 6.48, 37.14], [1.36, 5.7, 36.91], [3.46, 11.81, 36.95], [0.06, 10.56, 36.35], [4.67, 4.16, 36.29], [2.17, 3.36, 36.08], [4.4, 9.2, 36.0], [1.0, 8.09, 35.97], [6.35, 2.41, 35.9], [3.04, 1.04, 35.28], [0.02, 4.88, 35.01], [3.35, 6.08, 34.99], [5.41, 12.32, 34.98], [2.03, 11.13, 34.97], [5.72, 7.28, 34.68], [2.4, 8.68, 34.03], [1.05, 1.84, 33.99], [4.36, 2.95, 33.96], [6.58, 9.61, 33.85], [4.08, 10.4, 33.66], [1.99, 4.3, 33.63], [5.33, 5.55, 33.03], [0.73, 11.94, 33.01], [3.23, 0.24, 32.8], [1.01, 6.88, 32.68], [4.43, 8.03, 32.67], [5.74, 1.18, 32.6], [2.35, 2.58, 31.95], [5.41, 11.18, 31.72], [2.09, 10.0, 31.67], [0.01, 3.8, 31.68], [3.36, 4.97, 31.67], [6.42, 8.82, 31.35], [3.02, 7.45, 30.75], [4.29, 1.75, 30.63], [1.08, 0.57, 30.65], [5.56, 6.47, 30.56], [1.36, 5.7, 30.32], [3.46, 11.79, 30.34], [0.1, 10.61, 29.69], [4.61, 4.12, 29.69], [2.05, 3.36, 29.41], [4.43, 9.22, 29.51], [1.07, 8.1, 29.33], [6.4, 2.4, 29.45], [2.91, 0.89, 28.56], [6.65, 4.91, 28.44], [3.52, 6.12, 28.49], [5.48, 12.52, 28.5], [2.23, 10.77, 28.48], [5.75, 7.31, 28.07]], "largest_force_eV_per_A": 0.072}, "run_times": ["structure search with the learned potential PET-MAD and D3 (200 atoms): 1,264 s on 16 vCPUs (AMD EPYC).", "r²SCAN+rVV10 potentials and edges of a bulk crystal in our DFT code (32 atoms): 22 s on 16 vCPUs (Intel Xeon).", "HSE06 band edges of a bulk crystal in our DFT code (32 atoms): 7 s on 60 vCPUs (AMD EPYC).", "r²SCAN+rVV10 relaxation of a slab in our DFT code, 7 runs (72 to 200 atoms): 83 to 1,667 s each on 16 vCPUs (AMD EPYC, Intel Xeon).", "r²SCAN+rVV10 single point of a slab in our DFT code, 3 runs (200 atoms): 357 to 514 s each on 60 vCPUs (AMD EPYC, Intel Xeon).", "r²SCAN+rVV10 single point of a slab in our DFT code, 4 runs (72 to 128 atoms): 79 to 201 s each on 16 vCPUs (AMD EPYC)."]}